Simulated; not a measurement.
{"material": "Pnma SrCaSn(100) on Cmcm TlI(010)", "family": "junctions of semiconductors and insulators", "design": {"substrate": "TlI", "film": "SrCaSn", "fit": 1}, "method": "One abrupt interface between two stoichiometric slabs in vacuum, at 0 K, with the film strained to the substrate. Indices are on the axes of each space group's standard setting. Each crystal was relaxed beforehand in r²SCAN+rVV10 in VASP. The learned potential PET-MAD ranked its faces and endings, and with D3 chose the arrangement, and but for magnetic metals and some other magnets set the film's thinning and inner displacements and each slab's far face, which DFT holds as they are. r²SCAN+rVV10 in our DFT code (PAW, 480 eV, dipole correction) relaxed up to 6 Å on each side of the interface, and the same atoms of each slab alone, for up to three pairs of endings. The values are those of the pair with the highest work of separation less the cost of its two cuts, which is the potential's less what the bare slabs gain in DFT. Band edges are those of the unstrained bulk crystals in HSE06, plus any spin–orbit shift, lined up by the atoms' potentials in each slab's middle, and followed to the interface along any field there. The spin–orbit shifts of TlI are HSE06's own, on that build. They're how far the whole zone's edges move, against the mean potential, when the coupling is turned on. The spin–orbit shifts of SrCaSn are from r²SCAN in VASP.", "check_against_measurements": {"summary": "The valence offsets were compared with published measurements on 103 pairs, whatever face was measured, and the conduction offsets on 40, many of them derived from measured gaps. They were 0.91 and 0.93 eV off (root mean square). Half of the valence offsets were within 0.38 eV, but 19 missed by over 1 eV, and the worst by 3.9 eV. Sorted afterwards, those with a face that is said to be made neutral by a partly filled plane, or with a warning of a field, did no better than predicting no change, and those with a gap of over 6 eV were about 1.2 eV off. The work and the dipole are unchecked. About a fifth of the library was added after this comparison: most of its magnets, ordered alloys and semimetals, every crystal of over 24 atoms, and those with Pr, Nd or a noble gas.", "properties": {"valence offset": {"bar": "missed, with a mean error in a change of 0.92 eV, against a bar of 0.35 and 1.76 for predicting no change", "least_change_taken_as_resolved": "0.95 eV"}, "conduction offset": {"bar": "missed, with a mean error in a change of 0.70 eV, against a bar of 0.35 and 1.42 for predicting no change", "least_change_taken_as_resolved": "0.95 eV"}}}, "known_limit": "Our DFT code often warns that a k-mesh, which is shifted off Γ, lacks the crystal's symmetry. For 107 bulk crystals with that warning, the HSE06 gaps were within 0.1 eV of VASP's. Its effect on the slabs is untested.", "warnings": ["Nothing tests how far the two crystals would react in time, or whether this interface could be grown. Other faces, endings or oxygen contents can give very different values."], "caution": "Some of these results are doubtful; see the notes after them.", "substrate": {"formula": "TlI", "space_group": "Cmcm", "lattice_lengths_A": [4.593, 12.852, 5.215], "face": "(010)", "cells_in_the_ending": 1, "outer_planes_before_relaxing": "Tl, I at 0.4 Å", "on_the_relaxed_bare_face": "each element's outermost atom lies at a depth of 0.0 Å for Tl and 0.3 Å for I", "hse06_gap_eV": 2.14, "r2scan_rvv10_gap_without_spin_orbit_coupling_eV": 2.4, "spin_orbit_coupling_included": true, "bare_ionisation_energy_eV": 5.27, "bare_electron_affinity_eV": 3.13}, "film": {"formula": "SrCaSn", "space_group": "Pnma", "lattice_lengths_A": [8.417, 5.141, 9.607], "face": "(100)", "cells_in_the_ending": 1, "outer_planes_before_relaxing": "Sr, Ca at 1.1 Å, Sn₂ at 1.9 Å, Ca at 2.8 Å", "on_the_relaxed_bare_face": "each element's outermost atom lies at a depth of 0.0 Å for Sr, 0.6 Å for Ca and 1.2 Å for Sn", "note": "The lattice lengths are the unstrained crystal's, and the bare levels the strained film's.", "hse06_gap_eV": 0.62, "r2scan_rvv10_gap_without_spin_orbit_coupling_eV": 0.57, "spin_orbit_coupling_included": true, "bare_ionisation_energy_eV": 2.26, "bare_electron_affinity_eV": 1.65}, "fit": "1 cell of SrCaSn(100) on 2 of TlI(010), with [010] along [001], in 47.9 Å² and 60 atoms; the film is strained by +1.4% and −4.4% in the plane and +1.2% along its normal", "values": {"valence_offset_eV": 1.55, "conduction_offset_eV": 0.02, "work_of_separation_J_per_m2": 0.8, "shortest_distance_across_A": 3.06, "interface_dipole_eV": -1.47, "alignment": "between types I and II, as the two conduction edges are nearly level"}, "standard_errors": {}, "definitions": {"valence_offset_eV": "The film's valence edge less the substrate's.", "conduction_offset_eV": "The film's conduction edge less the substrate's.", "work_of_separation_J_per_m2": "The energy to part the interface into two relaxed slabs, with the film still strained.", "shortest_distance_across_A": "The shortest distance between an atom of the substrate and one of the film.", "interface_dipole_eV": "How far joining raises the film's levels against the substrate's, from where a common vacuum level puts them."}, "search": ["the learned potential PET-MAD, with D3's dispersion, relaxed 32 placings, and has a work of separation of 0.67 J/m² for this one", "TlI ends, before relaxing and in one cell of its face, in Tl, I at 0.4 Å", "SrCaSn ends, before relaxing and in one cell of its face, in Sr, Ca at 1.1 Å, Sn₂ at 1.9 Å, Ca at 2.8 Å"], "other_endings": [], "bonding": "shortest distance across 3.06 Å (Ca–I, the film's atom first); contacts within 1.17 times their covalent radii and 0.7 Å of both atoms' shortest: Ca–I 2.1 per nm² at 3.06 Å, Sr–I 4.2 per nm² at 3.19–3.63 Å, Ca–Tl 6.3 per nm² at 3.31–3.62 Å, Sr–Tl 6.3 per nm² at 3.63–3.89 Å", "structure": {"cell_A": [[0.0, 5.215, 0.0], [-9.185, 0.0, 0.0], [0.0, 0.0, 57.6]], "symbols": "Tl I I Tl Tl I I Tl Tl I I Tl Tl I I Tl Tl I I Tl Tl I I Tl Sr Ca Sn Sn Ca Sr Sr Ca Sn Sn Ca Sr Sr Ca Sn Sn Ca Sr Sr Ca Sn Sn Ca Sr Sr Ca Sn Sn Ca Sr Sr Ca Sn Sn Ca Sr", "substrate_atoms": 24, "positions_from_the_learned_potential_A": [[-2.3, 3.9, 6.95], [-0.01, 1.3, 7.31], [-2.29, 3.92, 10.26], [-9.18, 1.31, 10.62], [-0.0, 3.91, 13.36], [-2.3, 1.3, 13.76], [-4.59, 3.91, 16.68], [-2.3, 1.3, 17.08], [-2.32, 3.92, 19.68], [-0.01, 1.31, 20.39], [-2.21, 3.92, 23.42], [-9.06, 1.32, 23.7], [-6.89, 3.9, 6.95], [-4.6, 1.3, 7.31], [-6.88, 3.92, 10.26], [-4.59, 1.31, 10.62], [-4.59, 3.91, 13.36], [-6.89, 1.3, 13.76], [-9.19, 3.91, 16.68], [-6.89, 1.3, 17.08], [-6.86, 3.92, 19.55], [-4.57, 1.31, 20.24], [-6.83, 3.92, 22.96], [-4.44, 1.33, 23.79], [-0.46, 1.35, 50.65], [-4.3, 1.36, 50.0], [-2.37, 3.97, 49.41], [-7.02, 1.36, 48.66], [-8.58, 3.97, 48.12], [-5.05, 3.96, 47.09], [-1.69, 1.36, 46.71], [-7.29, 1.36, 45.54], [-8.94, 3.97, 44.9], [-4.34, 1.35, 44.56], [-2.71, 3.96, 43.87], [-6.3, 3.96, 42.76], [-0.47, 1.35, 42.44], [-4.06, 1.35, 41.33], [-2.42, 3.95, 40.63], [-7.01, 1.34, 40.31], [-8.65, 3.96, 39.61], [-5.06, 3.95, 38.5], [-1.7, 1.35, 38.17], [-7.3, 1.35, 37.07], [-8.94, 3.97, 36.38], [-4.34, 1.35, 36.04], [-2.71, 3.96, 35.35], [-6.3, 3.96, 34.24], [-0.47, 1.35, 33.92], [-4.06, 1.35, 32.81], [-2.42, 3.95, 32.11], [-7.01, 1.34, 31.78], [-8.66, 3.95, 31.13], [-5.04, 3.95, 29.93], [-1.74, 1.34, 29.54], [-7.39, 1.34, 28.57], [-8.96, 3.95, 28.03], [-4.39, 1.34, 27.3], [-2.44, 3.94, 26.54], [-6.32, 3.95, 26.08]], "relaxed_positions_A": [[-2.3, 3.9, 6.95], [-0.01, 1.3, 7.31], [-2.29, 3.92, 10.26], [-9.18, 1.31, 10.62], [0.0, 3.91, 13.36], [-2.3, 1.3, 13.76], [-4.59, 3.91, 16.68], [-2.3, 1.3, 17.08], [-2.27, 3.92, 19.83], [-0.11, 1.31, 20.18], [-2.98, 3.93, 23.39], [-9.4, 1.33, 25.8], [-6.89, 3.9, 6.95], [-4.6, 1.3, 7.31], [-6.88, 3.92, 10.26], [-4.59, 1.31, 10.62], [-4.59, 3.91, 13.36], [-6.89, 1.3, 13.76], [-9.19, 3.91, 16.68], [-6.89, 1.3, 17.08], [-7.08, 3.92, 19.74], [-4.67, 1.31, 20.11], [-7.6, 3.92, 23.07], [-5.18, 1.32, 23.23], [-0.17, 1.34, 50.5], [-4.0, 1.35, 49.85], [-2.08, 3.96, 49.26], [-6.72, 1.35, 48.51], [-8.28, 3.96, 47.97], [-4.75, 3.95, 46.94], [-1.39, 1.35, 46.56], [-7.0, 1.35, 45.39], [-8.64, 3.96, 44.75], [-4.04, 1.34, 44.41], [-2.41, 3.95, 43.72], [-6.0, 3.95, 42.62], [-0.17, 1.34, 42.29], [-3.76, 1.34, 41.18], [-2.12, 3.94, 40.48], [-6.71, 1.33, 40.16], [-8.35, 3.95, 39.46], [-4.77, 3.94, 38.35], [-1.4, 1.34, 38.03], [-7.0, 1.34, 36.92], [-8.64, 3.96, 36.23], [-4.04, 1.34, 35.89], [-2.41, 3.95, 35.2], [-6.0, 3.95, 34.09], [-0.17, 1.34, 33.77], [-3.76, 1.34, 32.66], [-2.12, 3.94, 31.96], [-6.71, 1.33, 31.63], [-8.34, 3.94, 30.99], [-4.69, 3.94, 29.77], [-1.41, 1.33, 29.51], [-6.92, 1.33, 28.43], [-8.54, 3.94, 27.8], [-3.97, 1.33, 27.29], [-2.18, 3.94, 26.35], [-5.79, 3.94, 25.69]], "largest_force_eV_per_A": 0.038}, "notes_on_the_results": {"warnings": ["The joined cell has rearranged, moving an atom of Tl in TlI by 2.3 Å, and another search could end elsewhere.", "The crystals have begun to react or mix, and the values include that. These atoms have lost at least half of their shortest bonds to their own crystal, and are bonded to the other: 1 Tl of TlI (from I to Ca).", "The comparison with measurements had no search of the whole zone, and took every spin–orbit shift from r²SCAN, so it doesn't test how the edges of TlI are found here."]}, "run_times": ["structure search with the learned potential PET-MAD and D3 (60 atoms): 70 s on 16 vCPUs (Intel Xeon).", "r²SCAN+rVV10 potentials and edges of a bulk crystal in our DFT code, 2 runs (4 to 12 atoms): 6 to 11 s each on 16 vCPUs (AMD EPYC).", "HSE06 band edges of a bulk crystal in our DFT code, 2 runs (4 to 12 atoms): 13 to 14 s each on 16 vCPUs (AMD EPYC).", "r²SCAN+rVV10 relaxation of a slab in our DFT code, 3 runs (24 to 60 atoms): 22 to 757 s each on 16 vCPUs (Intel Xeon).", "r²SCAN+rVV10 single point of a slab in our DFT code, 3 runs (24 to 60 atoms): 13 to 68 s each on 16 vCPUs (Intel Xeon).", "HSE06 band edges of TlI, at listed points and over the zone, in our DFT code (4 atoms): 14 s on 16 vCPUs (Intel Xeon).", "HSE06 band edges of TlI over the zone, without and with spin–orbit coupling, each started from r²SCAN, in our DFT code (4 atoms): 87 s on 16 vCPUs (Intel Xeon).", "HSE06 band edges of SrCaSn, at listed points and over the zone, in our DFT code (12 atoms): 16 s on 16 vCPUs (AMD EPYC)."]}